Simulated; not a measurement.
{"series": "Diffusion of Ag in place of Al, with one Al vacancy, along grain boundaries of CuAl2 (θ phase)", "what_changes": "the boundary", "about": "These values are gathered from the members' own records, and the series may have further members that aren't given here. A pair of members is compared in the methods that have both. The methods disagree on it if two put it in opposite orders, each by more than any stated margin, and it's otherwise too close to tell if one is within that margin. Signs are counted likewise. A percentage is null where the mean size is within the margin. Agreement between methods doesn't show that they're right.", "quantities": [{"quantity": "migration barrier in the easiest direction, in eV", "methods_and_checks": ["r²SCAN forms and saddles in the DFT code, from a learned potential's search, with the other methods as single points on those structures, scaled to their own lattices. They're at 0 K, with one defect in a small periodic cell. Each migration barrier counts from the lowest state in its own cell, so a boundary that binds the mover can have a higher one than the crystal and still carry more. A migration barrier leaves out the cost of forming the defect. Antisites weren't sought beside a guest, while one of the host's own defects stands for any small group that was found with that atom less or more. Too few measurements could be compared to pass or fail our migration barriers in conducting compounds. The mean error of r²SCAN was 1.56 eV for 3 loosely measured activation energies of guests in films of TiN (205% of their size, with all of ours too high). Such measurements disagree widely, and a film may have open gaps between its grains."], "members": [{"member": "(112)[1-10] symmetric tilt boundary", "note": "For Ag in place of Al, with one Al vacancy, at the boundary: its route along [1-10] passes a form with an atom on another element's site, and such routes weren't sought systematically. At the boundary a lone Al vacancy's lowest form has antisites in r²SCAN. Those weren't sought systematically beside the guest, so the pair may be only metastable, and its values don't compare with that vacancy's.", "r²SCAN": 1.22, "PBEsol": 1.2, "RPBE": 1.05}, {"member": "Σ5 (310)[001] symmetric tilt boundary", "r²SCAN": 1.13, "PBEsol": 1.03, "RPBE": 1.04}, {"member": "(211) twin boundary", "note": "At the boundary a lone Al vacancy's lowest form has antisites in r²SCAN. Those weren't sought systematically beside the guest, so the pair may be only metastable, and its values don't compare with that vacancy's.", "r²SCAN": 0.86, "PBEsol": 0.76, "RPBE": 0.76}], "agreement": {"margin": 0.05, "all methods": {"on_each_member's_sign": {"agree": 3, "disagree": 0}, "on_each_pair's_order": {"agree": 2, "disagree": 0, "too_close_to_tell": 1}}, "PBEsol against r²SCAN": {"on_each_member's_sign": {"agree": 3, "disagree": 0}, "on_each_pair's_order": {"agree": 3, "disagree": 0}, "mean_difference": -0.0733, "mean_absolute_difference_as_percent_of_the_mean_size": 6.9, "mean_absolute_difference_in_changes_between_members_as_percent_of_their_mean_size": 22.2}, "RPBE against r²SCAN": {"on_each_member's_sign": {"agree": 3, "disagree": 0}, "on_each_pair's_order": {"agree": 2, "disagree": 0, "too_close_to_tell": 1}, "mean_difference": -0.12, "mean_absolute_difference_as_percent_of_the_mean_size": 11.2, "mean_absolute_difference_in_changes_between_members_as_percent_of_their_mean_size": 22.2}}}, {"quantity": "segregation energy of the lowest state, in eV (negative where it's bound)"}, {"quantity": "migration barrier in the easiest direction less the perfect crystal's, in eV", "methods_and_checks": ["r²SCAN forms and saddles in the DFT code, from a learned potential's search, with the other methods as single points on those structures, scaled to their own lattices. They're at 0 K, with one defect in a small periodic cell. Each migration barrier counts from the lowest state in its own cell, so a boundary that binds the mover can have a higher one than the crystal and still carry more. A migration barrier leaves out the cost of forming the defect. Antisites weren't sought beside a guest, while one of the host's own defects stands for any small group that was found with that atom less or more. Too few measurements could be compared to pass or fail our migration barriers in conducting compounds. The mean error of r²SCAN was 1.56 eV for 3 loosely measured activation energies of guests in films of TiN (205% of their size, with all of ours too high). Such measurements disagree widely, and a film may have open gaps between its grains."], "members": [{"member": "(112)[1-10] symmetric tilt boundary", "note": "For Ag in place of Al, with one Al vacancy, at the boundary: its route along [1-10] passes a form with an atom on another element's site, and such routes weren't sought systematically. At the boundary a lone Al vacancy's lowest form has antisites in r²SCAN. Those weren't sought systematically beside the guest, so the pair may be only metastable, and its values don't compare with that vacancy's.", "r²SCAN": 0.42, "PBEsol": 0.51, "RPBE": 0.27}, {"member": "Σ5 (310)[001] symmetric tilt boundary", "r²SCAN": 0.33, "PBEsol": 0.34, "RPBE": 0.27}, {"member": "(211) twin boundary", "note": "At the boundary a lone Al vacancy's lowest form has antisites in r²SCAN. Those weren't sought systematically beside the guest, so the pair may be only metastable, and its values don't compare with that vacancy's.", "r²SCAN": 0.07, "PBEsol": 0.07, "RPBE": -0.01}], "agreement": {"margin": 0.05, "all methods": {"on_each_member's_sign": {"agree": 2, "disagree": 0, "too_close_to_tell": 1}, "on_each_pair's_order": {"agree": 2, "disagree": 0, "too_close_to_tell": 1}}, "PBEsol against r²SCAN": {"on_each_member's_sign": {"agree": 3, "disagree": 0}, "on_each_pair's_order": {"agree": 3, "disagree": 0}, "mean_difference": 0.0333, "mean_absolute_difference_as_percent_of_the_mean_size": 12.2, "mean_absolute_difference_in_changes_between_members_as_percent_of_their_mean_size": 25.7}, "RPBE against r²SCAN": {"on_each_member's_sign": {"agree": 2, "disagree": 0, "too_close_to_tell": 1}, "on_each_pair's_order": {"agree": 2, "disagree": 0, "too_close_to_tell": 1}, "mean_difference": -0.0967, "mean_absolute_difference_as_percent_of_the_mean_size": 35.4, "mean_absolute_difference_in_changes_between_members_as_percent_of_their_mean_size": 25.7}}}, {"quantity": "activation energy of that mover's dilute flux in the easiest direction less the perfect crystal's, in eV (with the segregation energy counted)", "methods_and_checks": ["r²SCAN forms and saddles in the DFT code, from a learned potential's search, with the other methods as single points on those structures, scaled to their own lattices. They're at 0 K, with one defect in a small periodic cell. Each migration barrier counts from the lowest state in its own cell, so a boundary that binds the mover can have a higher one than the crystal and still carry more. A migration barrier leaves out the cost of forming the defect. Antisites weren't sought beside a guest, while one of the host's own defects stands for any small group that was found with that atom less or more. Too few measurements could be compared to pass or fail our migration barriers in conducting compounds. The mean error of r²SCAN was 1.56 eV for 3 loosely measured activation energies of guests in films of TiN (205% of their size, with all of ours too high). Such measurements disagree widely, and a film may have open gaps between its grains. "], "members": [{"member": "(112)[1-10] symmetric tilt boundary", "note": "For Ag in place of Al, with one Al vacancy, at the boundary: its route along [1-10] passes a form with an atom on another element's site, and such routes weren't sought systematically. At the boundary a lone Al vacancy's lowest form has antisites in r²SCAN. Those weren't sought systematically beside the guest, so the pair may be only metastable, and its values don't compare with that vacancy's.", "r²SCAN": -0.81, "PBEsol": -0.88, "RPBE": -0.84}, {"member": "Σ5 (310)[001] symmetric tilt boundary", "r²SCAN": -0.58, "PBEsol": -0.61, "RPBE": -0.58}, {"member": "(211) twin boundary", "note": "At the boundary a lone Al vacancy's lowest form has antisites in r²SCAN. Those weren't sought systematically beside the guest, so the pair may be only metastable, and its values don't compare with that vacancy's.", "r²SCAN": -0.65, "PBEsol": -0.66, "RPBE": -0.64}], "agreement": {"margin": 0.05, "all methods": {"on_each_member's_sign": {"agree": 3, "disagree": 0}, "on_each_pair's_order": {"agree": 2, "disagree": 0, "too_close_to_tell": 1}}, "PBEsol against r²SCAN": {"on_each_member's_sign": {"agree": 3, "disagree": 0}, "on_each_pair's_order": {"agree": 2, "disagree": 0, "too_close_to_tell": 1}, "mean_difference": -0.0367, "mean_absolute_difference_as_percent_of_the_mean_size": 5.4, "mean_absolute_difference_in_changes_between_members_as_percent_of_their_mean_size": 26.1}, "RPBE against r²SCAN": {"on_each_member's_sign": {"agree": 3, "disagree": 0}, "on_each_pair's_order": {"agree": 3, "disagree": 0}, "mean_difference": -0.00667, "mean_absolute_difference_as_percent_of_the_mean_size": 2.0, "mean_absolute_difference_in_changes_between_members_as_percent_of_their_mean_size": 17.4}}}]}